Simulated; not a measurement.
{"material": "P-43m Cu₃VSe₄(110) on Fd-3m ZnAl₂O₄(110)", "family": "junctions of semiconductors and insulators", "design": {"substrate": "ZnAl2O4", "film": "Cu3VSe4", "fit": 1}, "method": "One abrupt interface between two stoichiometric slabs in vacuum, at 0 K, with the film strained to the substrate. Indices are on the axes of each space group's standard setting. Each crystal was relaxed beforehand in r²SCAN+rVV10 in VASP. The learned potential PET-MAD ranked its faces and endings, and with D3 chose the arrangement, and but for magnetic metals and some other magnets set the film's thinning and inner displacements and each slab's far face, which DFT holds as they are. r²SCAN+rVV10 in our DFT code (PAW, 480 eV, dipole correction) relaxed up to 6 Å on each side of the interface, and the same atoms of each slab alone, for up to three pairs of endings. The values are those of the pair with the highest work of separation less the cost of its two cuts, which is the potential's less what the bare slabs gain in DFT. That pair's bare film is then compared, by its shape, with a table, made once beforehand, of the substrates that this library's calculations relaxed for the same cut of its face. Here the most like of them lies clearly above the lowest in a cell that tiles this one, of those with no more paired anions. So the film is also started from that lowest slab, strained to fit, and relaxed and run in the same way as the search's. It ends 0.15 J/m² lower, so the work of separation, the film's bare levels and the dipole are that film's. The field that carries the film's band edges to the interface in the joined cell is still fitted with the search's own film. Band edges are those of the unstrained bulk crystals in HSE06, plus any spin–orbit shift, lined up by the atoms' potentials in each slab's middle, and followed to the interface along any field there. The spin–orbit shifts of ZnAl₂O₄ and Cu₃VSe₄ are from r²SCAN in VASP.", "check_against_measurements": {"summary": "The valence offsets were compared with published measurements on 103 pairs, whatever face was measured, and the conduction offsets on 40, many of them derived from measured gaps. They were 0.91 and 0.93 eV off (root mean square). Half of the valence offsets were within 0.38 eV, but 19 missed by over 1 eV, and the worst by 3.9 eV. Sorted afterwards, those with a face that is said to be made neutral by a partly filled plane, or with a warning of a field, did no better than predicting no change, and those with a gap of over 6 eV were about 1.2 eV off. The work and the dipole are unchecked. About a fifth of the library was added after this comparison: most of its magnets, ordered alloys and semimetals, every crystal of over 24 atoms, and those with Pr, Nd or a noble gas.", "properties": {"valence offset": {"bar": "missed, with a mean error in a change of 0.92 eV, against a bar of 0.35 and 1.76 for predicting no change", "least_change_taken_as_resolved": "0.95 eV"}, "conduction offset": {"bar": "missed, with a mean error in a change of 0.70 eV, against a bar of 0.35 and 1.42 for predicting no change", "least_change_taken_as_resolved": "0.95 eV"}}}, "known_limit": "Our DFT code often warns that a k-mesh, which is shifted off Γ, lacks the crystal's symmetry. For 107 bulk crystals with that warning, the HSE06 gaps were within 0.1 eV of VASP's. Its effect on the slabs is untested.", "warnings": ["Nothing tests how far the two crystals would react in time, or whether this interface could be grown. Other faces, endings or oxygen contents can give very different values."], "caution": "Some of these results are doubtful; see the notes after them.", "substrate": {"formula": "ZnAl2O4", "space_group": "Fd-3m", "lattice_lengths_A": [8.061, 8.061, 8.061], "face": "(110)", "cells_in_the_ending": 1, "outer_planes_before_relaxing": "AlO, O at 0.3 Å, Zn₂Al₂O₄ at 1.6 Å, Al₂O₂ at 2.9 Å (the cut goes through a plane of Al₂O₂, and leaves it partly filled, with AlO)", "on_the_relaxed_bare_face": "each element's outermost atom lies at a depth of 0.0 Å for O, 0.5 Å for Al and 1.3 Å for Zn", "hse06_gap_eV": 6.04, "r2scan_rvv10_gap_without_spin_orbit_coupling_eV": 4.76, "spin_orbit_coupling_included": true, "bare_ionisation_energy_eV": 8.56, "bare_electron_affinity_eV": 2.52}, "film": {"formula": "Cu3VSe4", "space_group": "P-43m", "lattice_lengths_A": [5.546, 5.546, 5.546], "face": "(110)", "cells_in_the_ending": 1, "outer_planes_before_relaxing": "CuSe, CuVSe₂ at 2.0 Å (the cut goes through a plane of Cu₂Se₂, and leaves it partly filled, with CuSe)", "on_the_relaxed_bare_face": "each element's outermost atom lies at a depth of 0.0 Å for Se, 1.8 Å for V and 1.8 Å for Cu", "note": "The lattice lengths are the unstrained crystal's, and the bare levels the strained film's.", "hse06_gap_eV": 1.7, "r2scan_rvv10_gap_without_spin_orbit_coupling_eV": 0.99, "spin_orbit_coupling_included": true, "bare_ionisation_energy_eV": 6.65, "bare_electron_affinity_eV": 4.95}, "fit": "1 cell of Cu₃VSe₄(110) on 1 of ZnAl₂O₄(110), with [001] along [1-10], in 45.9 Å² and 146 atoms; the film is strained by +2.8% and +2.8% in the plane and −2.0% along its normal", "values": {"valence_offset_eV": 3.11, "conduction_offset_eV": -1.23, "work_of_separation_J_per_m2": 0.87, "shortest_distance_across_A": 2.03, "interface_dipole_eV": 1.2, "alignment": "straddling (type I), with the lower conduction edge in Cu₃VSe₄ and the higher valence edge in Cu₃VSe₄"}, "standard_errors": {}, "definitions": {"valence_offset_eV": "The film's valence edge less the substrate's.", "conduction_offset_eV": "The film's conduction edge less the substrate's.", "work_of_separation_J_per_m2": "The energy to part the interface into two relaxed slabs, with the film still strained.", "shortest_distance_across_A": "The shortest distance between an atom of the substrate and one of the film.", "interface_dipole_eV": "How far joining raises the film's levels against the substrate's, from where a common vacuum level puts them."}, "search": ["the learned potential PET-MAD, with D3's dispersion, relaxed 32 placings, and has a work of separation of 1.07 J/m² for this one, against its own bare slabs", "ZnAl₂O₄ ends, before relaxing and in one cell of its face, in AlO, O at 0.3 Å, Zn₂Al₂O₄ at 1.6 Å, Al₂O₂ at 2.9 Å (the cut goes through a plane of Al₂O₂, and leaves it partly filled, with AlO)", "Cu₃VSe₄ ends, before relaxing and in one cell of its face, in CuSe, CuVSe₂ at 2.0 Å (the cut goes through a plane of Cu₂Se₂, and leaves it partly filled, with CuSe)"], "other_endings": [], "bonding": "shortest distance across 2.03 Å (V–O, the film's atom first); contacts within 1.17 times their covalent radii and 0.7 Å of both atoms' shortest: V–O 2.2 per nm² at 2.03 Å, Cu–O 2.2 per nm² at 2.09 Å, Se–Al 2.2 per nm² at 2.45 Å, Se–Zn 2.2 per nm² at 2.45 Å, Cu–Zn 2.2 per nm² at 2.62 Å", "structure": {"cell_A": [[5.7, 0.0, 0.0], [0.0, 8.061, 0.0], [0.0, 0.0, 57.6]], "symbols": "O Al O Zn Zn Al Al O O O O O O Al Al O O Zn Zn Al Al O O O O O O Al Al O O Zn Zn Al Al O O O O O O Al Al O O Zn Zn Al Al O O O O O O Al Al O O Zn Zn Al Al O O O O O O Al Al O O Zn Zn Al Al O O O O O O Al Al O O Zn Zn Al Al O O O O O Al O Cu Se Cu V Se Se Se Cu Cu Se Cu V Se Se Se Cu Cu Se Cu V Se Se Se Cu Cu Se Cu V Se Se Se Cu Cu Se Cu V Se Se Se Cu Cu Se Cu V Se Se Se Cu", "substrate_atoms": 98, "positions_from_the_learned_potential_A": [[2.87, 4.61, 7.02], [2.85, 3.01, 7.55], [2.85, 1.2, 7.5], [2.85, 5.99, 8.33], [5.7, 3.91, 8.91], [1.57, 0.88, 8.84], [4.13, 0.88, 8.85], [4.17, 2.83, 8.78], [4.33, 7.19, 8.77], [1.53, 2.83, 8.77], [1.37, 7.19, 8.77], [2.85, 1.16, 10.12], [0.0, 0.92, 9.83], [0.0, 7.0, 9.98], [2.85, 3.04, 10.24], [2.85, 4.9, 10.28], [0.0, 5.15, 10.28], [5.7, 1.97, 11.55], [2.85, 7.97, 11.63], [4.26, 5.07, 11.55], [1.44, 5.07, 11.55], [1.24, 6.94, 11.56], [1.56, 3.13, 11.59], [4.46, 6.94, 11.56], [4.14, 3.14, 11.59], [0.0, 5.15, 12.82], [2.85, 4.92, 12.82], [2.85, 3.02, 12.99], [0.0, 7.05, 12.99], [0.0, 0.89, 13.15], [2.85, 1.12, 13.15], [2.85, 6.05, 14.41], [0.0, 4.03, 14.41], [1.42, 1.01, 14.41], [4.28, 1.01, 14.41], [4.11, 2.91, 14.41], [4.44, 7.17, 14.41], [1.59, 2.91, 14.41], [1.26, 7.17, 14.41], [2.85, 1.12, 15.67], [0.0, 0.89, 15.67], [0.0, 7.05, 15.84], [2.85, 3.02, 15.84], [2.85, 4.92, 16.0], [0.0, 5.15, 16.0], [0.0, 2.02, 17.26], [2.85, 0.0, 17.26], [4.28, 5.04, 17.26], [1.42, 5.04, 17.26], [1.26, 6.94, 17.26], [1.59, 3.14, 17.26], [4.44, 6.94, 17.26], [4.11, 3.14, 17.26], [0.0, 5.15, 18.52], [2.85, 4.92, 18.52], [2.85, 3.02, 18.69], [0.0, 7.05, 18.69], [0.0, 0.89, 18.85], [2.85, 1.12, 18.85], [2.85, 6.05, 20.11], [0.0, 4.03, 20.11], [1.42, 1.01, 20.11], [4.28, 1.01, 20.11], [4.11, 2.91, 20.11], [4.44, 7.17, 20.11], [1.59, 2.91, 20.11], [1.26, 7.17, 20.11], [2.85, 1.12, 21.37], [0.0, 0.89, 21.37], [0.0, 7.05, 21.54], [2.85, 3.02, 21.54], [2.85, 4.92, 21.7], [0.0, 5.15, 21.7], [0.0, 2.02, 22.94], [2.85, 7.97, 22.86], [4.28, 5.05, 22.96], [1.42, 5.05, 22.96], [1.25, 6.93, 22.96], [1.57, 3.15, 22.96], [4.46, 6.93, 22.97], [4.13, 3.15, 22.95], [0.0, 5.12, 24.26], [2.84, 4.91, 24.25], [2.85, 3.06, 24.33], [0.01, 6.99, 24.48], [0.03, 0.94, 24.62], [2.85, 1.19, 24.36], [2.8, 5.97, 25.92], [5.69, 4.07, 25.92], [1.58, 0.9, 25.63], [4.19, 0.96, 25.56], [4.16, 2.83, 25.77], [4.33, 7.24, 25.69], [1.54, 2.8, 25.86], [1.36, 7.21, 25.69], [2.96, 1.04, 26.96], [2.87, 2.92, 27.13], [2.97, 4.67, 27.36], [4.24, 2.8, 50.13], [5.31, 0.84, 50.58], [1.07, 0.78, 48.68], [3.91, 0.77, 48.68], [2.5, 2.75, 48.64], [2.59, 6.97, 48.78], [5.28, 0.75, 46.78], [3.93, 6.81, 46.8], [3.99, 2.8, 46.77], [5.3, 4.82, 46.76], [1.07, 4.82, 44.86], [3.92, 4.82, 44.86], [2.55, 6.72, 44.86], [2.55, 2.92, 44.86], [5.3, 4.82, 42.95], [3.97, 2.8, 42.94], [3.97, 6.83, 42.94], [5.3, 0.79, 42.92], [1.07, 0.79, 41.02], [3.92, 0.79, 41.02], [2.55, 2.69, 41.02], [2.55, 6.95, 41.02], [5.3, 0.79, 39.11], [3.97, 6.83, 39.1], [3.97, 2.8, 39.09], [5.3, 4.82, 39.08], [1.07, 4.82, 37.17], [3.92, 4.82, 37.17], [2.55, 6.72, 37.17], [2.55, 2.92, 37.17], [5.3, 4.82, 35.27], [3.97, 2.8, 35.25], [3.97, 6.83, 35.25], [5.3, 0.79, 35.24], [1.07, 0.79, 33.33], [3.92, 0.79, 33.33], [2.55, 2.69, 33.33], [2.55, 6.95, 33.33], [5.3, 0.78, 31.43], [3.99, 6.82, 31.43], [3.93, 2.75, 31.36], [5.13, 4.78, 31.36], [1.09, 4.83, 29.75], [3.79, 4.97, 29.25], [2.47, 6.86, 29.65], [2.42, 2.87, 29.55], [5.65, 5.56, 27.84], [3.86, 7.32, 27.83]], "relaxed_positions_A": [[2.87, 4.61, 7.02], [2.85, 3.01, 7.55], [2.85, 1.2, 7.5], [2.85, 5.99, 8.33], [5.7, 3.91, 8.91], [1.57, 0.88, 8.84], [4.13, 0.88, 8.85], [4.17, 2.83, 8.78], [4.33, 7.19, 8.77], [1.53, 2.83, 8.77], [1.37, 7.19, 8.77], [2.85, 1.16, 10.12], [0.0, 0.92, 9.83], [0.0, 7.0, 9.98], [2.85, 3.04, 10.24], [2.85, 4.9, 10.28], [0.0, 5.15, 10.28], [5.7, 1.97, 11.55], [2.85, 7.97, 11.63], [4.26, 5.07, 11.55], [1.44, 5.07, 11.55], [1.24, 6.94, 11.56], [1.56, 3.13, 11.59], [4.46, 6.94, 11.56], [4.14, 3.14, 11.59], [0.0, 5.15, 12.82], [2.85, 4.92, 12.82], [2.85, 3.02, 12.99], [0.0, 7.05, 12.99], [0.0, 0.89, 13.15], [2.85, 1.12, 13.15], [2.85, 6.05, 14.41], [0.0, 4.03, 14.41], [1.42, 1.01, 14.41], [4.28, 1.01, 14.41], [4.11, 2.91, 14.41], [4.44, 7.17, 14.41], [1.59, 2.91, 14.41], [1.26, 7.17, 14.41], [2.85, 1.12, 15.67], [0.0, 0.89, 15.67], [0.0, 7.05, 15.84], [2.85, 3.02, 15.84], [2.85, 4.92, 16.0], [0.0, 5.15, 16.0], [0.0, 2.02, 17.26], [2.85, 0.0, 17.26], [4.28, 5.04, 17.26], [1.42, 5.04, 17.26], [1.26, 6.94, 17.26], [1.59, 3.14, 17.26], [4.44, 6.94, 17.26], [4.11, 3.14, 17.26], [0.0, 5.15, 18.52], [2.85, 4.92, 18.52], [2.85, 3.02, 18.69], [0.0, 7.05, 18.69], [0.0, 0.89, 18.85], [2.85, 1.12, 18.85], [2.85, 6.05, 20.11], [0.0, 4.03, 20.11], [1.42, 1.01, 20.11], [4.28, 1.01, 20.11], [4.11, 2.91, 20.11], [4.44, 7.17, 20.11], [1.59, 2.91, 20.11], [1.26, 7.17, 20.11], [2.85, 1.12, 21.37], [0.0, 0.89, 21.37], [0.0, 7.05, 21.54], [2.85, 3.02, 21.54], [2.85, 4.92, 21.7], [0.0, 5.15, 21.7], [0.01, 2.02, 22.96], [2.85, 7.97, 22.88], [4.28, 5.05, 22.97], [1.42, 5.05, 22.97], [1.25, 6.93, 22.95], [1.58, 3.15, 22.95], [4.46, 6.93, 22.95], [4.13, 3.15, 22.95], [0.01, 5.11, 24.26], [2.85, 4.91, 24.25], [2.85, 3.07, 24.35], [0.02, 6.99, 24.48], [0.04, 0.94, 24.62], [2.85, 1.2, 24.36], [2.83, 5.98, 25.95], [5.69, 4.1, 25.95], [1.59, 0.9, 25.64], [4.19, 0.96, 25.56], [4.17, 2.84, 25.79], [4.32, 7.25, 25.64], [1.54, 2.8, 25.86], [1.37, 7.21, 25.68], [2.97, 1.03, 26.97], [2.86, 2.92, 27.15], [2.96, 4.67, 27.38], [4.21, 2.67, 50.22], [5.28, 0.71, 50.66], [1.04, 0.65, 48.76], [3.88, 0.64, 48.77], [2.48, 2.62, 48.72], [2.57, 6.84, 48.86], [5.26, 0.62, 46.86], [3.9, 6.68, 46.89], [3.97, 2.67, 46.85], [5.27, 4.69, 46.85], [1.04, 4.69, 44.94], [3.9, 4.69, 44.94], [2.52, 6.59, 44.94], [2.52, 2.79, 44.94], [5.27, 4.69, 43.03], [3.94, 2.67, 43.02], [3.94, 6.7, 43.02], [5.27, 0.66, 43.0], [1.04, 0.66, 41.1], [3.9, 0.66, 41.1], [2.52, 2.56, 41.1], [2.52, 6.82, 41.1], [5.27, 0.66, 39.19], [3.94, 6.7, 39.18], [3.94, 2.67, 39.18], [5.27, 4.69, 39.16], [1.04, 4.69, 37.26], [3.9, 4.69, 37.26], [2.52, 6.59, 37.26], [2.52, 2.79, 37.26], [5.27, 4.69, 35.35], [3.94, 2.67, 35.34], [3.94, 6.7, 35.33], [5.27, 0.66, 35.32], [1.04, 0.66, 33.41], [3.9, 0.66, 33.41], [2.52, 2.56, 33.41], [2.52, 6.82, 33.41], [5.28, 0.66, 31.5], [3.93, 6.73, 31.5], [3.85, 2.54, 31.44], [5.01, 4.65, 31.32], [1.02, 4.84, 29.74], [3.76, 5.05, 29.21], [2.39, 6.87, 29.73], [2.41, 2.91, 29.56], [5.61, 5.68, 27.83], [3.76, 7.42, 27.93]], "largest_force_eV_per_A": 0.05}, "notes_on_the_results": {"warnings": ["ZnAl₂O₄'s bare levels, and so the dipole, are those of its partly filled plane, and may be far from a real surface's. So may the line-up, where the crystals hardly bond.", "Cu₃VSe₄'s bare levels, and so the dipole, are those of its partly filled plane, and may be far from a real surface's. So may the line-up, where the crystals hardly bond.", "Alone, the slab of Cu₃VSe₄ has rearranged, moving an atom of Cu by 4.0 Å. Its bare levels are that slab's, and the work is measured against it.", "The joined cell is the search's own, and wasn't started again from the lower bare film, so it may not be the lowest. A lower one would have a higher work, and could have another line-up and dipole.", "The comparison with measurements had each search's own bare slabs and joined cell, so it doesn't test a work that is found this way."]}, "run_times": ["structure search with the learned potential PET-MAD and D3 (146 atoms): 436 s on 16 vCPUs (AMD EPYC).", "r²SCAN+rVV10 potentials and edges of a bulk crystal in our DFT code, 2 runs (8 to 14 atoms): 6 to 7 s each on 16 vCPUs (AMD EPYC, Intel Xeon).", "HSE06 band edges of a bulk crystal in our DFT code, 2 runs (8 to 14 atoms): 9 to 11 s each on 16 vCPUs (AMD EPYC, Intel Xeon).", "r²SCAN+rVV10 relaxation of a slab in our DFT code, 3 runs (48 to 146 atoms): 61 to 1,747 s each on 16 vCPUs (AMD EPYC, Intel Xeon).", "r²SCAN+rVV10 single point of a slab in our DFT code, 3 runs (48 to 146 atoms): 58 to 315 s each on 16 vCPUs (AMD EPYC, Intel Xeon).", "r²SCAN+rVV10 relaxation of the film that starts from the table's slab in our DFT code (48 atoms): 161 s on 16 vCPUs (Intel Xeon).", "r²SCAN+rVV10 single point of the film that starts from the table's slab in our DFT code (48 atoms): 118 s on 16 vCPUs (Intel Xeon).", "HSE06 band edges of ZnAl₂O₄, at listed points and over the zone, in our DFT code (14 atoms): 14 s on 16 vCPUs (Intel Xeon).", "HSE06 band edges of Cu₃VSe₄, at listed points and over the zone, in our DFT code (8 atoms): 19 s on 16 vCPUs (AMD EPYC)."]}